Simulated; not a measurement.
{"material": "Pm-3m LaCd(111) on C2/c Nb₂O₅(100)", "family": "metals on semiconductors and insulators", "design": {"substrate": "Nb2O5", "film": "LaCd", "fit": 1}, "method": "One abrupt interface between two stoichiometric slabs in vacuum, at 0 K, with the film strained to the substrate. Indices are on the axes of each space group's standard setting. Each crystal was relaxed beforehand in r²SCAN+rVV10 in VASP. The learned potential PET-MAD ranked its faces and endings, and with D3 chose the arrangement, and but for magnetic metals and some other magnets set the film's thinning and inner displacements and each slab's far face, which DFT holds as they are. r²SCAN+rVV10 in our DFT code (PAW, 480 eV, dipole correction) relaxed up to 6 Å on each side of the interface, and the same atoms of each slab alone, for up to three pairs of endings. The values are those of the pair with the highest work of separation less the cost of its two cuts, which is the potential's less what the bare slabs gain in DFT. Band edges are those of the unstrained bulk crystals in HSE06, plus any spin–orbit shift from r²SCAN in VASP, lined up by the atoms' potentials in each slab's middle, and followed to the interface along any field there.", "check_against_measurements": {"summary": "The barriers were compared with published measurements on 249 pairs, whatever face was measured and with a pair's two barriers related by its measured gap, and were 0.45 eV off for electrons and 0.53 for holes (root mean square), with the largest misses on wide gaps. Their differences between two substrates under one metal beat predicting none, though for electrons only narrowly without the gaps of over 5 eV, but those between two metals on one substrate didn't: they were 0.44 eV off against 0.38, though 70% of those measured at 0.2 eV or more had the right sign. The works were compared with those of 62 pairs, mostly from liquid drops on ceramics or glass and then raised by 28% (the median by which the solid metals' calculated surface energies exceed their liquids' measured surface tensions), and were 0.76 J/m² too high on average, most of all on nitrides, SiC and diamond, and their differences were worse than predicting none (1.04 against 0.54 J/m²). The dipole is unchecked. Where two metals' barriers were calculated to differ by 0.65 eV or more, the measured difference was typically a third of that, so a ranking of metals is the calculation's, and may not hold in real contacts. The 25 electron barriers that were calculated at 0.6 eV or less, with 1.5 eV or more for holes, were 0.5 eV too low on average. About a fifth of the library was added after this comparison: most of its magnets, ordered alloys and semimetals, every crystal of over 24 atoms, and those with Pr, Nd or a noble gas. Eleven electron barriers with those metals, seven of them Cr's, were then 0.77 eV off, or 0.43 without Cr on BN, which was 2.2 eV too low. Three more were stopped unfinished.", "properties": {"electron barrier": {"bar": "missed, with an error in a change of substrate of 0.63 eV, against a bar of 0.40 and 1.31 for predicting no change", "least_change_taken_as_resolved": "0.65 eV"}, "hole barrier": {"bar": "missed, with an error in a change of substrate of 0.80 eV, against a bar of 0.40 and 1.71 for predicting no change", "least_change_taken_as_resolved": "0.8 eV"}}, "failed": {"a barrier's change between two metals on one substrate": "an error of 0.44 eV, against a bar of 0.40 and 0.38 for predicting no change", "work of separation": "an error in a change of 1.04 J/m², against a bar of 0.45 and 0.54 for predicting no change"}}, "known_limit": "Against measurements of liquid metals on crystals with a gap, this method's works of separation did worse than predicting no change. They are those of ideal, clean faces, and can be many times the measured ones, above all on diamond, SiC and nitrides. Our DFT code often warns that a k-mesh, which is shifted off Γ, lacks the crystal's symmetry. For 107 bulk crystals with that warning, the HSE06 gaps were within 0.1 eV of VASP's. Its effect on the slabs is untested.", "warnings": ["Nothing tests how far the two crystals would react in time, or whether this interface could be grown. Other faces, endings or oxygen contents can give very different values."], "caution": "Some of these results are doubtful; see the notes after them.", "substrate": {"formula": "Nb2O5", "space_group": "C2/c", "lattice_lengths_A": [12.77, 4.868, 5.545], "face": "(100)", "cells_in_the_ending": 1, "outer_planes_before_relaxing": "O₂, Nb₂ at 0.8 Å, O₂ at 1.2 Å, O₂ at 2.5 Å", "on_the_relaxed_bare_face": "each element's outermost atom lies at a depth of 0.0 Å for O and 0.8 Å for Nb", "hse06_gap_eV": 4.11, "r2scan_rvv10_gap_without_spin_orbit_coupling_eV": 3.09, "spin_orbit_coupling_included": true, "bare_ionisation_energy_eV": 8.83, "bare_electron_affinity_eV": 4.72}, "film": {"formula": "LaCd", "space_group": "Pm-3m", "lattice_lengths_A": [3.905, 3.905, 3.905], "face": "(111)", "cells_in_the_ending": 1, "outer_planes_before_relaxing": "La, Cd at 1.1 Å, La at 2.3 Å", "on_the_relaxed_bare_face": "each element's outermost atom lies at a depth of 0.0 Å for La and 0.8 Å for Cd", "note": "The lattice lengths are the unstrained crystal's, and the bare levels the strained film's.", "bare_work_function_eV": 2.55}, "fit": "2 cells of LaCd(111) on 2 of Nb₂O₅(100), with [10-1] along [001], in 54.0 Å² and 108 atoms; the film is strained by +1.8% and +0.4% in the plane and −0.7% along its normal", "values": {"electron_barrier_eV": 0.22, "hole_barrier_eV": 3.88, "work_of_separation_J_per_m2": 1.96, "shortest_distance_across_A": 2.31, "interface_dipole_eV": -2.4}, "standard_errors": {"electron_barrier_eV": 0.2, "hole_barrier_eV": 0.2, "interface_dipole_eV": 0.2}, "definitions": {"electron_barrier_eV": "The substrate's conduction edge less the Fermi level.", "hole_barrier_eV": "The Fermi level less the substrate's valence edge.", "work_of_separation_J_per_m2": "The energy to part the interface into two relaxed slabs, with the film still strained.", "shortest_distance_across_A": "The shortest distance between an atom of the substrate and one of the film.", "interface_dipole_eV": "How far joining raises the film's levels against the substrate's, from where a common vacuum level puts them.", "standard_errors": "Rough allowances for tied endings, a field in a slab, charge in r²SCAN's bands or a semimetal's gap on the k-mesh. They aren't statistical, and leave out the method's own error."}, "search": ["the learned potential PET-MAD, with D3's dispersion, relaxed 32 placings of 2 pairs of endings, and has a work of separation of 2.10 J/m² for this one", "Nb₂O₅ ends, before relaxing and in one cell of its face, in O₂, Nb₂ at 0.8 Å, O₂ at 1.2 Å, O₂ at 2.5 Å", "LaCd ends, before relaxing and in one cell of its face, in La, Cd at 1.1 Å, La at 2.3 Å"], "other_endings": ["in the same DFT with LaCd ending in Cd, La at 1.1 Å, Cd at 2.3 Å, which ranks 0.51 J/m² behind: electron barrier 0.26 eV, hole barrier 3.85 eV, dipole −1.43 eV and work of separation 1.46 J/m², with a bare work function of 3.55 eV for LaCd and La–O nearest across (its joined cell's furthest atom, of O, moved 0.81 Å; less sure, for charge in r²SCAN's own bands and states deep in a bare slab's gap)"], "bonding": "shortest distance across 2.31 Å (La–O, the film's atom first); contacts within 1.17 times their covalent radii and 0.7 Å of both atoms' shortest: La–O 14.8 per nm² at 2.31–2.63 Å", "structure": {"cell_A": [[0.0, 5.545, 0.0], [-9.736, 0.0, 0.0], [0.0, 0.0, 44.8]], "symbols": "O O Nb Nb O O O O O O Nb Nb O O O O Nb Nb O O O O O O Nb Nb O O O O Nb Nb O O O O O O Nb Nb O O O O Nb Nb O O O O O O Nb Nb O O O O Nb Nb O O O O O O Nb Nb O O O O Nb Nb O O O O O O Nb Nb O O Cd La Cd La Cd La Cd La Cd La Cd La Cd La Cd La Cd La Cd La Cd La Cd La", "substrate_atoms": 84, "positions_from_the_learned_potential_A": [[-4.73, 5.12, 6.61], [-0.14, 2.35, 6.61], [-3.79, 3.54, 7.41], [-1.09, 0.77, 7.41], [-2.54, 2.12, 7.4], [-2.33, 4.9, 7.39], [-0.51, 0.87, 9.2], [-4.36, 3.64, 9.2], [-2.15, 2.78, 10.54], [-2.72, 0.01, 10.54], [-1.18, 1.32, 10.94], [-3.68, 4.09, 10.94], [-0.35, 4.97, 11.75], [-4.52, 2.2, 11.75], [-2.08, 1.14, 12.84], [-2.79, 3.91, 12.84], [-1.26, 4.81, 13.65], [-3.61, 2.03, 13.65], [-0.28, 3.34, 14.04], [-4.59, 0.57, 14.04], [-2.92, 2.5, 15.37], [-1.95, 5.27, 15.37], [-4.59, 4.43, 16.71], [-0.28, 1.66, 16.71], [-3.61, 2.97, 17.1], [-1.26, 0.19, 17.1], [-2.79, 1.09, 17.91], [-2.08, 3.86, 17.91], [-4.51, 2.82, 19.04], [-0.36, 0.06, 19.05], [-3.66, 0.9, 19.71], [-1.21, 3.67, 19.72], [-2.74, 4.98, 20.25], [-2.13, 2.21, 20.25], [-0.33, 4.16, 21.44], [-4.54, 1.39, 21.44], [-2.25, 0.37, 22.9], [-2.6, 3.14, 22.91], [-1.18, 4.33, 23.04], [-3.69, 1.55, 23.03], [-0.2, 2.91, 24.11], [-4.65, 0.12, 24.1], [-9.59, 5.12, 6.61], [-5.01, 2.35, 6.61], [-8.66, 3.54, 7.41], [-5.95, 0.77, 7.41], [-7.41, 2.12, 7.4], [-7.2, 4.9, 7.39], [-5.38, 0.87, 9.2], [-9.22, 3.64, 9.2], [-7.02, 2.78, 10.54], [-7.58, 0.01, 10.54], [-6.05, 1.32, 10.94], [-8.55, 4.09, 10.94], [-5.22, 4.97, 11.75], [-9.38, 2.2, 11.75], [-6.95, 1.14, 12.84], [-7.65, 3.91, 12.84], [-6.13, 4.81, 13.65], [-8.48, 2.03, 13.65], [-5.14, 3.34, 14.04], [-9.46, 0.57, 14.04], [-7.79, 2.5, 15.37], [-6.82, 5.27, 15.37], [-9.46, 4.43, 16.71], [-5.14, 1.66, 16.71], [-8.48, 2.97, 17.1], [-6.13, 0.19, 17.1], [-7.65, 1.09, 17.91], [-6.95, 3.86, 17.91], [-9.39, 2.78, 19.04], [-5.21, 0.01, 19.03], [-8.53, 0.93, 19.83], [-6.08, 3.7, 19.81], [-7.57, 5.01, 20.2], [-7.04, 2.23, 20.2], [-5.67, 4.08, 21.79], [-8.91, 1.29, 21.82], [-7.28, 0.02, 24.2], [-7.3, 2.8, 24.19], [-5.89, 4.21, 23.6], [-8.7, 1.44, 23.64], [-4.71, 2.78, 24.27], [-0.17, 0.01, 24.3], [-1.82, 1.37, 38.19], [-3.47, 4.14, 37.31], [-5.1, 1.37, 36.43], [-1.87, 1.38, 35.07], [-3.5, 4.16, 34.03], [-5.13, 1.38, 32.93], [-1.88, 1.38, 31.81], [-3.42, 4.16, 30.74], [-5.1, 1.4, 29.38], [-1.96, 1.38, 28.4], [-3.68, 4.16, 27.54], [-5.82, 1.39, 25.79], [-6.68, 4.14, 38.19], [-8.34, 1.37, 37.31], [-0.24, 4.15, 36.43], [-6.74, 4.15, 35.07], [-8.36, 1.38, 34.03], [-0.26, 4.15, 32.93], [-6.75, 4.15, 31.81], [-8.48, 1.38, 30.81], [-0.29, 4.16, 29.17], [-6.74, 4.17, 28.71], [-8.48, 1.4, 27.68], [-8.75, 4.17, 25.77]], "relaxed_positions_A": [[-4.73, 5.12, 6.61], [-0.14, 2.35, 6.61], [-3.79, 3.54, 7.41], [-1.09, 0.77, 7.41], [-2.54, 2.12, 7.4], [-2.33, 4.9, 7.39], [-0.51, 0.87, 9.2], [-4.36, 3.64, 9.2], [-2.15, 2.78, 10.54], [-2.72, 0.01, 10.54], [-1.18, 1.32, 10.94], [-3.68, 4.09, 10.94], [-0.35, 4.97, 11.75], [-4.52, 2.2, 11.75], [-2.08, 1.14, 12.84], [-2.79, 3.91, 12.84], [-1.26, 4.81, 13.65], [-3.61, 2.03, 13.65], [-0.28, 3.34, 14.04], [-4.59, 0.57, 14.04], [-2.92, 2.5, 15.37], [-1.95, 5.27, 15.37], [-4.59, 4.43, 16.71], [-0.28, 1.66, 16.71], [-3.61, 2.97, 17.1], [-1.26, 0.19, 17.1], [-2.79, 1.09, 17.91], [-2.08, 3.86, 17.91], [-4.51, 2.83, 19.03], [-0.36, 0.06, 19.03], [-3.67, 0.93, 19.74], [-1.2, 3.71, 19.74], [-2.72, 5.0, 20.24], [-2.15, 2.23, 20.24], [-0.31, 4.17, 21.44], [-4.56, 1.4, 21.44], [-2.3, 0.32, 22.94], [-2.56, 3.09, 22.94], [-1.18, 4.33, 23.05], [-3.69, 1.56, 23.04], [-0.2, 2.91, 24.14], [-4.66, 0.14, 24.14], [-9.59, 5.12, 6.61], [-5.01, 2.35, 6.61], [-8.66, 3.54, 7.41], [-5.95, 0.77, 7.41], [-7.41, 2.12, 7.4], [-7.2, 4.9, 7.39], [-5.38, 0.87, 9.2], [-9.22, 3.64, 9.2], [-7.02, 2.78, 10.54], [-7.58, 0.01, 10.54], [-6.05, 1.32, 10.94], [-8.55, 4.09, 10.94], [-5.22, 4.97, 11.75], [-9.38, 2.2, 11.75], [-6.95, 1.14, 12.84], [-7.65, 3.91, 12.84], [-6.13, 4.81, 13.65], [-8.48, 2.03, 13.65], [-5.14, 3.34, 14.04], [-9.46, 0.57, 14.04], [-7.79, 2.5, 15.37], [-6.82, 5.27, 15.37], [-9.46, 4.43, 16.71], [-5.14, 1.66, 16.71], [-8.48, 2.97, 17.1], [-6.13, 0.19, 17.1], [-7.65, 1.09, 17.91], [-6.95, 3.86, 17.91], [-9.39, 2.79, 19.01], [-5.22, 0.02, 19.0], [-8.54, 0.96, 19.83], [-6.06, 3.73, 19.83], [-7.55, 5.04, 20.2], [-7.06, 2.27, 20.2], [-5.63, 4.09, 21.81], [-8.96, 1.32, 21.82], [-7.28, 0.07, 24.14], [-7.3, 2.85, 24.14], [-5.88, 4.24, 23.63], [-8.7, 1.47, 23.63], [-4.71, 2.79, 24.27], [-0.16, 0.03, 24.28], [-1.83, 1.41, 38.23], [-3.48, 4.18, 37.34], [-5.11, 1.41, 36.46], [-1.88, 1.41, 35.11], [-3.51, 4.19, 34.07], [-5.14, 1.42, 32.97], [-1.89, 1.42, 31.85], [-3.4, 4.19, 30.68], [-5.12, 1.43, 29.51], [-1.97, 1.42, 28.43], [-3.76, 4.2, 27.38], [-5.83, 1.43, 25.8], [-6.69, 4.18, 38.23], [-8.34, 1.41, 37.34], [-0.24, 4.18, 36.46], [-6.74, 4.19, 35.11], [-8.37, 1.42, 34.07], [-0.27, 4.19, 32.97], [-6.76, 4.19, 31.85], [-8.46, 1.42, 30.82], [-0.22, 4.19, 29.21], [-6.69, 4.21, 28.72], [-8.51, 1.44, 27.67], [-8.73, 4.21, 25.74]], "largest_force_eV_per_A": 0.056}, "notes_on_the_results": {"warnings": ["Alone, the slab of Nb₂O₅ has states deep in its gap, as a face that isn't fully reconstructed does. Its bare levels, the dipole and the work may therefore be far from a real surface's, and so may the line-up where the crystals hardly bond.", "The Fermi level has reached r²SCAN's own conduction band, whose carriers hold it back, so the barriers are less sure. The edges are read just behind the relaxed atoms.", "The joined cell has rearranged, moving an atom of O in Nb₂O₅ by 1.4 Å and an atom of La in LaCd by 1.4 Å, and another search could end elsewhere."]}, "run_times": ["structure search with the learned potential PET-MAD and D3 (108 atoms): 199 s on 16 vCPUs (AMD EPYC).", "r²SCAN+rVV10 potentials and edges of a bulk crystal in our DFT code (14 atoms): 8 s on 16 vCPUs (Intel Xeon).", "HSE06 band edges of a bulk crystal in our DFT code (14 atoms): 19 s on 16 vCPUs (Intel Xeon).", "r²SCAN+rVV10 relaxation of a slab in our DFT code, 5 runs (24 to 108 atoms): 69 to 332 s each on 16 vCPUs (AMD EPYC).", "r²SCAN+rVV10 single point of a slab in our DFT code, 5 runs (24 to 108 atoms): 26 to 351 s each on 16 vCPUs (AMD EPYC, Intel Xeon)."]}